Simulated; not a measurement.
{"property": "nucleation of a metal on a surface: a small cluster, flat against heaped", "metal": "Ir", "atoms": 4, "substrate": "bare wurtzite ZnO(10-10)", "series": ["Ir clusters on bare wurtzite ZnO(10-10), by the number of atoms", "Clusters of 4 atoms on bare wurtzite ZnO(10-10), by the metal", "Clusters of 4 Ir atoms, by the substrate"], "slab": "The slab was cut from the bulk crystal, with 4 bilayers, of which the lowest 2 are held. Its back is bare and relaxed. Its cell has 128 atoms.", "method": "Plane-wave PAW DFT, with a dipole correction, a 2×2 k-mesh shifted off Γ and 0.03 eV of Gaussian smearing, from which the energies are extrapolated to none. r²SCAN+rVV10 (cutoff 570 eV) chose the structures. PBEsol (510 eV) and rev-vdW-DF2 (510 eV) relaxed those again wherever they give a value, with no wider search. All are on r²SCAN+rVV10's lattice. HSE06+D3(BJ) (510 eV) gives single points on r²SCAN+rVV10's structures. In the DFT code each final energy had a search for lower electronic states with collinear spins, which doesn't try every magnetic order. There is no spin–orbit, zero-point or thermal term, and no vibrations were calculated. The free atom is in each method's lowest state, which needn't be the real atom's.", "search": "The learned potentials PET-MAD-S v1.6.0 and PET-OMat-S v1.0.0 (with D3) and a third one relaxed 470 random, grown and altered starts, and any that split or came within 4.3 Å of its periodic image was dropped. r²SCAN+rVV10 at 450 eV on a 1×1 k-mesh shifted off Γ began to relax 22 of their low structures, and went on with 8, of which 3 had the full settings. A potential also chose some of the relaxations' steps, but every structure here ends on DFT's own forces (at most 0.06 eV/Å, or 0.08 in the other relaxed methods).", "definitions": "A cluster is heaped if an atom sits on top of others, or stands over 1.2 Å above one and clearly further from the slab, so an upright one counts. Any other is called flat, and can be tilted, puckered or even three-dimensional. Either may be a saddle. One under which a bond of the slab has parted counts apart, as reacted. Reactions, alloying and defects weren't searched for. But for their difference, the energies are of the lower of flat and heaped, and a positive binding is a gain.", "known_errors": "This method missed our own marks against measurements. In r²SCAN+rVV10, dimers' binding on metals had a median error of 47% (0.09 eV; always guessing the measured median gives 34%), too strong in 6 of 14, with the right sign in 10 of 11 changes over 0.1 eV. Lone atoms' binding, nearly all on metals, had a median error of 26% (0.53 eV; always guessing the measured median gives 15%), too strong in 21 of 26, with the right sign in 48 of 62 changes over 0.1 eV. Whether the flat cluster of six is the lower gave the observed wetting in 50 of 59 pairs, and wrongly said 'wets' in 9 and 'does not wet' in 0, while guessing that metals alone are wetted gets 50. No nitride, silica or passivated face was among these. A search of twice the effort from another seed, on 25 random pairs of this sort, ended over 0.1 eV lower for 8 of 129 structures and as much higher for 1 (by at most 1.2 eV, or 11% of that one's binding against free atoms). It found 6 forms that the first hadn't, and missed 3. With a denser mesh (and a metal one layer thicker) or a wider sheet, the binding per atom of 12 clusters of four against free atoms moved by at most 0.09 eV (2%). Heaped less flat moved by at most 0.11 eV (10% of its mean size), but for one case whose new search missed the lowest heap, by 2.0 eV.", "doubts": ["Some of these results are doubtful; see the notes after them."], "note": "Its flat form's atoms differ in height by 1.2 Å, so that form isn't a level layer.", "energies_eV": {"heaped less flat, for the whole cluster (positive if flat is lower)": {"r²SCAN+rVV10": 0.29, "PBEsol": 0.14, "rev-vdW-DF2": 0.24, "HSE06+D3(BJ)": 0.18}, "binding per atom, against lone adatoms": {"r²SCAN+rVV10": 2.07, "PBEsol": 2.39, "rev-vdW-DF2": 2.16, "HSE06+D3(BJ)": 1.85}, "binding of the last atom, against a lone adatom": {"r²SCAN+rVV10": 2.73, "rev-vdW-DF2": 3.06}, "energy per atom over the bulk metal": {"r²SCAN+rVV10": 2.75, "PBEsol": 2.92, "rev-vdW-DF2": 2.68}, "binding per atom, against free atoms": {"r²SCAN+rVV10": 4.83, "PBEsol": 5.46, "rev-vdW-DF2": 5.03, "HSE06+D3(BJ)": 4.35}, "binding against two clusters, of 2 and 2 atoms": {"r²SCAN+rVV10": 3.03, "PBEsol": 3.88, "rev-vdW-DF2": 3.47, "HSE06+D3(BJ)": 2.76}}, "agreement_on_the_sign": {"heaped less flat, for the whole cluster (positive if flat is lower)": "all 4 methods agree", "binding per atom, against lone adatoms": "all 4 methods agree"}, "reacted_over_the_lowest_intact_in_r²SCAN+rVV10_eV": -0.77, "structures_in_r²SCAN+rVV10": {"surface_cell_ang": [[12.9, 0.0], [0.0, 10.39]], "flat": {"shape": "planar", "raised_atoms": 0, "distances_between_neighbours_ang": [2.32, 2.32, 2.36, 2.38, 3.32], "each_atom's_nearest_in_the_slab_ang": ["O 2.00", "Zn 2.63", "O 2.00", "Zn 2.63"], "heights_over_the_clean_slab's_highest_atom_but_H_ang": [1.53, 2.75, 1.53, 2.75], "largest_move_of_a_slab_atom_but_H_ang": 0.52, "bader_charge_e": 0.07, "atoms'_Hirshfeld_moments_muB": [0.6, 1.4, 0.6, 1.4], "moment_of_the_cell_muB": 4.0, "highest_filled_and_lowest_empty_level_on_the_mesh_from_the_vacuum_eV": [-4.9, -4.17], "binding_within_the_cluster_lifted_off_and_frozen_eV": 13.46, "binding_of_that_frozen_cluster_to_the_slab_eV": 5.85, "distance_to_its_periodic_image_ang": 8.5, "atoms_from_its_middle_ang": ["Ir 1.19 -0.99 -0.61", "Ir -1.18 0.99 0.61", "Ir -1.19 -0.99 -0.61", "Ir 1.18 0.99 0.61"], "nearest_slab_atoms_ang": ["O 1.68 -2.17 -2.15", "O -1.68 -2.17 -2.15", "Zn -1.55 1.29 -1.97", "Zn 1.55 1.29 -1.97", "Zn 0.00 -1.25 -3.08", "Zn -3.29 -1.34 -3.02", "Zn 3.29 -1.34 -3.02", "O 0.00 0.68 -3.15"]}, "heaped": {"shape": "three-dimensional", "raised_atoms": 1, "distances_between_neighbours_ang": [2.36, 2.4, 2.42, 2.48, 2.49], "each_atom's_nearest_in_the_slab_ang": ["Zn 3.25", "O 2.09", "O 2.15", "O 2.10"], "heights_over_the_clean_slab's_highest_atom_but_H_ang": [3.23, 1.6, 1.6, 1.78], "largest_move_of_a_slab_atom_but_H_ang": 0.62, "bader_charge_e": 0.13, "atoms'_Hirshfeld_moments_muB": [1.0, 0.3, -0.1, 0.7], "moment_of_the_cell_muB": 2.0, "highest_filled_and_lowest_empty_level_on_the_mesh_from_the_vacuum_eV": [-4.73, -4.38], "binding_within_the_cluster_lifted_off_and_frozen_eV": 12.27, "binding_of_that_frozen_cluster_to_the_slab_eV": 6.76, "distance_to_its_periodic_image_ang": 7.9, "atoms_from_its_middle_ang": ["Ir 0.46 0.34 1.18", "Ir 1.39 -1.16 -0.45", "Ir -1.00 -0.83 -0.45", "Ir -0.85 1.64 -0.28"], "nearest_slab_atoms_ang": ["O 1.81 -2.45 -2.04", "O -1.45 2.82 -1.90", "O -1.54 -2.26 -1.96", "Zn -1.51 0.75 -2.44", "Zn 1.56 0.94 -1.82", "Zn 0.18 -1.60 -2.91", "Zn 3.40 -1.64 -2.91", "O 0.18 0.31 -3.26", "Zn 0.14 3.39 -2.90", "O 1.73 2.83 -2.07"]}, "reacted": {"shape": "three-dimensional", "distances_between_neighbours_ang": [2.29, 2.41, 2.49, 2.55], "each_atom's_nearest_in_the_slab_ang": ["Zn 2.74, Zn 2.75", "O 1.84", "O 1.81", "O 2.02"], "heights_over_the_clean_slab's_highest_atom_but_H_ang": [2.26, 1.1, 1.17, 1.41], "slab_bonds_parted": {"O–Zn": 4}, "largest_move_of_a_slab_atom_but_H_ang": 2.32, "bader_charge_e": 0.1, "atoms'_Hirshfeld_moments_muB": [0.5, -0.4, -0.3, 0.4], "moment_of_the_cell_muB": 0.0, "highest_filled_and_lowest_empty_level_on_the_mesh_from_the_vacuum_eV": [-5.61, -4.98], "distance_to_its_periodic_image_ang": 6.4, "atoms_from_its_middle_ang": ["Ir -0.11 -0.44 0.78", "Ir -1.39 1.35 -0.39", "Ir 1.00 1.57 -0.32", "Ir 0.50 -2.48 -0.07"], "nearest_slab_atoms_ang": ["O 1.88 3.13 -0.05", "O -2.51 2.80 -0.49", "O 1.26 -3.95 -1.24", "Zn -1.72 -0.89 -1.41", "Zn 1.28 -0.63 -1.58", "Zn -0.19 1.98 -2.50", "Zn -0.40 -3.29 -2.43", "Zn 2.90 2.00 -2.29", "O -0.28 -1.30 -2.69", "Zn -3.62 2.06 -2.23", "Zn 1.31 4.50 -1.38", "O -1.92 -4.04 -1.54", "Zn 2.85 -3.24 -2.27", "Zn -2.00 4.47 -1.53"]}}, "states_in_HSE06+D3(BJ)": {"flat": {"moment_of_the_cell_muB": 4.0, "highest_filled_and_lowest_empty_level_on_the_mesh_from_the_vacuum_eV": [-5.26, -3.63]}, "heaped": {"moment_of_the_cell_muB": 2.0, "highest_filled_and_lowest_empty_level_on_the_mesh_from_the_vacuum_eV": [-4.95, -3.88]}, "clean slab": {"band_edges_from_the_vacuum_on_a_2x2_mesh_through_Gamma_eV": [-6.7, -4.17]}, "D3's_part_of_heaped_less_flat_which_can_jump_with_coordination_eV": -0.06}, "lone_adatom": {"binding_against_the_free_atom_eV": {"r²SCAN+rVV10": 2.76, "PBEsol": 3.07, "rev-vdW-DF2": 2.87, "HSE06+D3(BJ)": 2.5}, "in_r²SCAN+rVV10": {"each_atom's_nearest_in_the_slab_ang": ["O 1.88"], "heights_over_the_clean_slab's_highest_atom_but_H_ang": [1.48], "largest_move_of_a_slab_atom_but_H_ang": 0.54, "bader_charge_e": 0.03, "atoms'_Hirshfeld_moments_muB": [0.9], "moment_of_the_cell_muB": 1.0, "highest_filled_and_lowest_empty_level_on_the_mesh_from_the_vacuum_eV": [-5.34, -4.05]}}, "free_atom's_unpaired_electrons": {"r²SCAN+rVV10": 3.0, "PBEsol": 3.0, "rev-vdW-DF2": 3.0, "HSE06+D3(BJ)": 3.0}, "bulk_metal_cohesive_energy_eV": {"r²SCAN+rVV10": 7.58, "PBEsol": 8.38, "rev-vdW-DF2": 7.71}, "clean_slab_in_r²SCAN+rVV10": {"band_edges_from_the_vacuum_on_a_2x2_mesh_through_Gamma_eV": [-5.91, -4.65]}, "other_runs": "Those of the lone adatom, the clean slab and the other references are in this pair's record of two atoms, and each smaller cluster's in its own.", "notes_on_the_results": {"doubts": ["With 1, 2, 3 and 4 Ir a reacted structure lies lower in r²SCAN+rVV10, so the intact ones that the energies use are only metastable."]}, "run_times": ["relaxations with a learned potential, and not DFT, 5 runs (132 atoms): 1 to 25 s each on one shared H100.", "search for a cluster's structures on the learned potential PET-MAD-S v1.6.0 (132 atoms): 902 s on 8 vCPUs (AMD EPYC).", "search for a cluster's structures on the learned potential PET-OMat-S v1.0.0 (132 atoms): 1,023 s on 8 vCPUs (AMD EPYC).", "r²SCAN+rVV10 points of a first look at a cluster, in the DFT code, 9 runs (132 atoms): 199 to 590 s each on 8 vCPUs (AMD EPYC, Intel Xeon).", "r²SCAN+rVV10 points of a first look at a cluster (first steps chosen on PET-MAD-S v1.6.0, corrected to them), in the DFT code, 6 runs (132 atoms): 261 to 582 s each on 8 vCPUs (AMD EPYC, Intel Xeon).", "r²SCAN+rVV10 points of a first look at a cluster (first steps chosen on PET-OMat-S v1.0.0, corrected to them), in the DFT code, 7 runs (132 atoms): 307 to 1,086 s each on 8 vCPUs (AMD EPYC, Intel Xeon).", "r²SCAN+rVV10 points that relax a cluster, in the DFT code, 4 runs (132 atoms): 125 to 760 s each on 8 vCPUs (AMD EPYC, Intel Xeon).", "r²SCAN+rVV10 points that relax a cluster (first steps chosen on PET-OMat-S v1.0.0, corrected to them), in the DFT code, 3 runs (132 atoms): 267 to 510 s each on 8 vCPUs (AMD EPYC).", "r²SCAN+rVV10 points that relax a cluster (first steps chosen on PET-MAD-S v1.6.0, corrected to them), in the DFT code (132 atoms): 900 s on 8 vCPUs (Intel Xeon).", "r²SCAN+rVV10 points that relax a cluster, with the search for lower states, in the DFT code, 3 runs (132 atoms): 979 to 1,272 s each on 16 vCPUs (AMD EPYC).", "PBEsol points that relax a cluster, with the search for lower states, in the DFT code, 2 runs (132 atoms): 881 to 1,080 s each on 16 vCPUs (AMD EPYC).", "rev-vdW-DF2 points that relax a cluster, with the search for lower states, in the DFT code, 2 runs (132 atoms): 959 to 1,865 s each on 16 vCPUs (AMD EPYC).", "HSE06+D3(BJ) single point of a cluster on its slab, with the search for lower states, in the DFT code, 2 runs (132 atoms): 162 to 197 s each on one H200.", "r²SCAN+rVV10 single points of a cluster lifted off its slab, with the search for lower states, in the DFT code, 2 runs (4 atoms): 311 to 525 s each on 8 vCPUs (AMD EPYC, Intel Xeon)."]}